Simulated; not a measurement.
{"formula": "K2SbF6", "space_group": "P4_2/mnm", "property": "orbital make-up of the electronic states", "method": {"name": "r²SCAN, with Löwdin's projections of the states", "program": "our DFT code", "known_error": "In our tests on 61 crystals, our DFT code and VASP agreed within 0.05 eV on a centre and 1 point on a share nine times in ten, but another choice of orbitals often changes a share by 10 to 60% of itself, and typically moves a centre by 0.1 eV, or by 0.3 for an early metal's d and 0.7 for a metal's p."}, "notes": ["Our DFT code projects the states on free atoms' orbitals, made orthogonal by Löwdin's method, and our own script averages over energy, so counts and shares are approximate.", "A shell's centre is the mean energy of the middle 80% of its filled states, over all its element's atoms, and its marks are the means around their 10% and 90% points. Its count includes its share of the bonds, so a formally empty shell has one too.", "What a shell has below the lowest energy that is counted, as in the 2s bands of N, O and F, is left out, so its count can be short.", "Energies are from the valence-band top, and states are counted down to −12 eV, or −17 for K 3p and Sb 5s. A shell may have gaps between its marks, so its centre is a mean and needn't be a level. Weight in a distant band can pull a mark far out, and the centre too.", "The shares of the highest filled and the lowest empty state are means over any states that are degenerate with them. Those within 0.3 eV can differ, since a flatter band nearby can outweigh that state.", "The rest of the states lies in shells that aren't named, such as most elements' outer s, or in no orbital, as between the atoms. Most metals' empty p shells aren't projected on, so their neighbours' counts and shares take in part of that weight.", "These states are calculated without spin–orbit coupling, which would split Sb 5p.", "The remaining notes are on the crystal's structure and ground state.", "r²SCAN can choose the wrong magnetic order, or give one to a crystal that really has none."], "caution": "The crystal's structure or ground state is in some doubt; see the notes after the results.", "structure": {"cell": {"a": 5.586, "c": 11.382}, "sites": [["K", "4e", 0, 0, 0.3365], ["Sb", "2a", 0, 0, 0], ["F", "4f", 0.2582, 0.2582, 0], ["F", "8j", 0.3253, 0.3253, 0.3676]], "relaxed_in": "r²SCAN", "starting_structure": "a guess, made by putting other elements into a known structure and scaling its cell"}, "values": {"filled_shells": {"K 3p": {"electrons_per_atom": 6.0, "centre_eV": -13.19, "lower_mark_eV": -13.3, "upper_mark_eV": -13.1}, "Sb 5s": {"electrons_per_atom": 1.3, "centre_eV": -7.26, "lower_mark_eV": -10.6, "upper_mark_eV": 0.0}, "Sb 5p": {"electrons_per_atom": 0.9, "centre_eV": -7.08, "lower_mark_eV": -7.3, "upper_mark_eV": -6.7}, "F 2p": {"electrons_per_atom": 5.6, "centre_eV": -5.29, "lower_mark_eV": -7.2, "upper_mark_eV": -4.5}}, "shares_within_0.3_eV_of_the_valence_band_top_percent": {"F 2p": 47, "Sb 5s": 44, "the rest": 9}, "shares_within_0.3_eV_of_the_conduction_band_bottom_percent": {"F 2p": 46, "Sb 5s": 45, "the rest": 10}, "shares_of_the_highest_filled_state_percent": {"F 2p": 49, "Sb 5s": 48, "the rest": 4}, "shares_of_the_lowest_empty_state_percent": {"F 2p": 44, "Sb 5s": 43, "the rest": 13}}, "ground_state": {"method": "r²SCAN", "program": "our DFT code", "energy_above_hull_meV_per_atom": 113, "magnetic_order": "antiferromagnetic", "kind_of_order_is_decided_in_this_method": false}, "notes_on_the_results": {"notes": ["The highest energy at which K 3p holds most of the states is −13.08 eV, and the next band begins 2.40 eV above that.", "The remaining notes are on the crystal's structure and ground state.", "The magnetic order is undecided, since the lowest states are too close to rank with confidence.", "The gap depends on the order: in r²SCAN and on the same k-points, another state, with a net moment of 1.0 μB per formula unit, has a gap that is 0.26 eV narrower.", "Where a spin is spread over several atoms, as here, the gap in r²SCAN was typically about half of HSE06's in our tests.", "By the formula's charges, its Sb has a partly filled s shell, so in the real crystal those ions may split into two valences, and have no moments. In our tests the lowest forms of BaBiO₃, SrBiO₃ and BiO₂ had two Bi sites and no moments."]}, "run_times": {"this_property": ["Our DFT code, r²SCAN single point with density of states (36 atoms, 48 k-points, 245-point k-mesh for the density of states, spin-polarised): 3.8 min on 16 vCPUs (Intel Xeon)."]}}